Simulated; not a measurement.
{"formula": "Y2Pd4InSn3", "space_group": "P-4m2", "property": "Bader charges", "method": {"name": "r²SCAN, with Bader's analysis of the density", "program": "our DFT code", "known_error": "In our tests on over 100 crystals, our DFT code's and VASP's mean charges of an element differed by 0.01 e in the median, and by about 0.3 e at most, in perchlorates, where our DFT code's match a calculation with all the electrons."}, "notes": ["Sites are numbered by element in the order of the structure's list, and are given only where an element's atoms differ by 0.05 e or more.", "A Bader charge is not an oxidation state: in a salt it's usually smaller, and in an alloy it also counts how the atoms share the space.", "Our own script averages the atoms' charges, and gives any maximum of the density on a bond between two like atoms of a non-metal or metalloid to those atoms.", "Electrons between the atoms, as in an electride, count as an atom's unless the density has a maximum there.", "The values leave out spin–orbit coupling."], "values": {"mean_charges_e": {"Y": 1.77, "Pd": -1.0, "In": 0.27, "Sn": 0.06}, "charges_of_unlike_sites_e": {"Pd1": -0.78, "Pd2": -0.78, "Pd3": -1.21}, "mean_basin_volumes_Å3": {"Y": 17.7, "Pd": 22.9, "In": 20.4, "Sn": 22.6}}, "structure": {"cell": {"a": 4.404, "c": 11.085}, "sites": [["Y", "2g", 0, 0.5, 0.2441], ["Pd", "1a", 0, 0, 0], ["Pd", "1b", 0.5, 0.5, 0], ["Pd", "2g", 0, 0.5, 0.6392], ["In", "1c", 0.5, 0.5, 0.5], ["Sn", "1d", 0, 0, 0.5], ["Sn", "2g", 0, 0.5, 0.8691]], "relaxed_in": "r²SCAN", "starting_structure": "a guess, made by putting other elements into a known structure and scaling its cell"}, "ground_state": {"method": "r²SCAN", "program": "our DFT code", "energy_above_hull_meV_per_atom": 69, "magnetic_order": "none"}, "run_times": {"this_property": ["Our DFT code, r²SCAN single point with Bader charges (10 atoms, 384 k-points): 50 s on 4 vCPUs (AMD EPYC)."]}}